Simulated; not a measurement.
{"material": "P4/mmm BaNb₇O₉(001) on P6₃/mmc InSe(0001)", "family": "metals on semiconductors and insulators", "design": {"substrate": "InSe", "film": "BaNb7O9", "fit": 1}, "method": "One abrupt interface between two stoichiometric slabs in vacuum, at 0 K, with the film strained to the substrate. Indices are on the axes of each space group's standard setting. Each crystal was relaxed beforehand in r²SCAN+rVV10 in VASP. The learned potential PET-MAD ranked its faces and endings, and with D3 chose the arrangement, and but for magnetic metals and some other magnets set the film's thinning and inner displacements and each slab's far face, which DFT holds as they are. r²SCAN+rVV10 in our DFT code (PAW, 480 eV, dipole correction) relaxed up to 6 Å on each side of the interface, and the same atoms of each slab alone, for up to three pairs of endings. The values are those of the pair with the highest work of separation less the cost of its two cuts, which is the potential's less what the bare slabs gain in DFT. Band edges are those of the unstrained bulk crystals in HSE06, plus any spin–orbit shift from r²SCAN in VASP, lined up by the atoms' potentials in each slab's middle, and followed to the interface along any field there.", "check_against_measurements": {"summary": "The barriers were compared with published measurements on 249 pairs, whatever face was measured and with a pair's two barriers related by its measured gap, and were 0.45 eV off for electrons and 0.53 for holes (root mean square), with the largest misses on wide gaps. Their differences between two substrates under one metal beat predicting none, though for electrons only narrowly without the gaps of over 5 eV, but those between two metals on one substrate didn't: they were 0.44 eV off against 0.38, though 70% of those measured at 0.2 eV or more had the right sign. The works were compared with those of 62 pairs, mostly from liquid drops on ceramics or glass and then raised by 28% (the median by which the solid metals' calculated surface energies exceed their liquids' measured surface tensions), and were 0.76 J/m² too high on average, most of all on nitrides, SiC and diamond, and their differences were worse than predicting none (1.04 against 0.54 J/m²). The dipole is unchecked. Where two metals' barriers were calculated to differ by 0.65 eV or more, the measured difference was typically a third of that, so a ranking of metals is the calculation's, and may not hold in real contacts. The 25 electron barriers that were calculated at 0.6 eV or less, with 1.5 eV or more for holes, were 0.5 eV too low on average. About a fifth of the library was added after this comparison: most of its magnets, ordered alloys and semimetals, every crystal of over 24 atoms, and those with Pr, Nd or a noble gas. Eleven electron barriers with those metals, seven of them Cr's, were then 0.77 eV off, or 0.43 without Cr on BN, which was 2.2 eV too low. Three more were stopped unfinished.", "properties": {"electron barrier": {"bar": "missed, with an error in a change of substrate of 0.63 eV, against a bar of 0.40 and 1.31 for predicting no change", "least_change_taken_as_resolved": "0.65 eV"}, "hole barrier": {"bar": "missed, with an error in a change of substrate of 0.80 eV, against a bar of 0.40 and 1.71 for predicting no change", "least_change_taken_as_resolved": "0.8 eV"}}, "failed": {"a barrier's change between two metals on one substrate": "an error of 0.44 eV, against a bar of 0.40 and 0.38 for predicting no change", "work of separation": "an error in a change of 1.04 J/m², against a bar of 0.45 and 0.54 for predicting no change"}}, "known_limit": "Against measurements of liquid metals on crystals with a gap, this method's works of separation did worse than predicting no change. They are those of ideal, clean faces, and can be many times the measured ones, above all on diamond, SiC and nitrides.", "warnings": ["Nothing tests how far the two crystals would react in time, or whether this interface could be grown. Other faces, endings or oxygen contents can give very different values."], "caution": "Some of these results are doubtful; see the notes after them.", "substrate": {"formula": "InSe", "space_group": "P6_3/mmc", "lattice_lengths_A": [4.026, 4.026, 16.911], "face": "(0001)", "cells_in_the_ending": 1, "outer_planes_before_relaxing": "Se, In at 1.3 Å", "on_the_relaxed_bare_face": "each element's outermost atom lies at a depth of 0.0 Å for Se and 1.3 Å for In", "hse06_gap_eV": 1.12, "r2scan_rvv10_gap_without_spin_orbit_coupling_eV": 0.81, "spin_orbit_coupling_included": true, "bare_ionisation_energy_eV": 5.69, "bare_electron_affinity_eV": 4.57}, "film": {"formula": "BaNb7O9", "space_group": "P4/mmm", "lattice_lengths_A": [4.191, 4.191, 12.408], "face": "(001)", "cells_in_the_ending": 1, "outer_planes_before_relaxing": "BaO, NbO₂ at 2.0 Å", "on_the_relaxed_bare_face": "each element's outermost atom lies at a depth of 0.0 Å for O, 0.1 Å for Ba and 2.1 Å for Nb", "note": "The lattice lengths are the unstrained crystal's, and the bare levels the strained film's.", "bare_work_function_eV": 1.0}, "fit": "5 cells of BaNb₇O₉(001) on 6 of InSe(0001), with [100] along [11-20], in 84.2 Å² and 157 atoms; the film is strained by −0.2% and −4.0% in the plane and +1.4% along its normal", "values": {"electron_barrier_eV": -0.61, "hole_barrier_eV": 1.74, "work_of_separation_J_per_m2": 0.61, "shortest_distance_across_A": 3.23, "interface_dipole_eV": -2.95}, "standard_errors": {"electron_barrier_eV": 0.61, "hole_barrier_eV": 0.61, "interface_dipole_eV": 0.61}, "definitions": {"electron_barrier_eV": "The substrate's conduction edge less the Fermi level.", "hole_barrier_eV": "The Fermi level less the substrate's valence edge.", "work_of_separation_J_per_m2": "The energy to part the interface into two relaxed slabs, with the film still strained.", "shortest_distance_across_A": "The shortest distance between an atom of the substrate and one of the film.", "interface_dipole_eV": "How far joining raises the film's levels against the substrate's, from where a common vacuum level puts them.", "standard_errors": "Rough allowances for tied endings, a field in a slab, charge in r²SCAN's bands or a semimetal's gap on the k-mesh. They aren't statistical, and leave out the method's own error."}, "search": ["the learned potential PET-MAD, with D3's dispersion, relaxed 32 placings of 2 pairs of endings, and has a work of separation of 0.79 J/m² for this one", "InSe ends, before relaxing and in one cell of its face, in Se, In at 1.3 Å", "BaNb₇O₉ ends, before relaxing and in one cell of its face, in BaO, NbO₂ at 2.0 Å"], "other_endings": ["in the same DFT with BaNb₇O₉ ending in NbO₂, Nb₂O at 2.1 Å, which ranks 0.02 J/m² behind: electron barrier −0.37 eV, hole barrier 1.49 eV, dipole −1.40 eV and work of separation 0.57 J/m², with a bare work function of 2.80 eV for BaNb₇O₉ and Nb–Se nearest across (its joined cell's furthest atom, of Se, moved 0.27 Å; less sure, for charge in r²SCAN's own bands and a negative barrier)"], "bonding": "shortest distance across 3.23 Å (O–Se, the film's atom first); contacts within 1.17 times their covalent radii and 0.7 Å of both atoms' shortest: Ba–Se 8.3 per nm² at 3.33–3.71 Å", "structure": {"cell_A": [[4.026, 0.0, 0.0], [0.0, 20.918, 0.0], [0.0, 0.0, 50.4]], "symbols": "Se In In Se Se In In Se Se In In Se Se In In Se Se In In Se Se In In Se Se In In Se Se In In Se Se In In Se Se In In Se Se In In Se Se In In Se Se In In Se Se In In Se Se In In Se Se In In Se Se In In Se Se In In Se O O Nb Nb Nb O Nb O O O Nb Nb Nb O O Ba O O O Nb Nb Nb O Nb O O O Nb Nb Nb O O Ba O O O Nb Nb Nb O Nb O O O Nb Nb Nb O O Ba O O O Nb Nb Nb O Nb O O O Nb Nb Nb O O Ba O O O Nb Nb Nb O Nb O O O Nb Nb Nb O O Ba O", "substrate_atoms": 72, "positions_from_the_learned_potential_A": [[0.01, 2.33, 7.21], [2.02, 1.17, 8.48], [2.01, 1.16, 11.27], [0.0, 2.32, 12.54], [2.01, 1.16, 15.67], [0.0, 2.32, 16.94], [0.0, 2.32, 19.73], [2.01, 1.16, 21.0], [0.0, 2.32, 24.13], [2.01, 1.16, 25.37], [2.03, 1.19, 28.18], [0.02, 2.33, 29.51], [2.02, 5.82, 7.21], [0.01, 4.66, 8.48], [0.0, 4.65, 11.27], [2.01, 5.81, 12.54], [0.0, 4.65, 15.67], [2.01, 5.81, 16.94], [2.01, 5.81, 19.73], [0.0, 4.65, 21.0], [2.01, 5.81, 24.13], [4.02, 4.65, 25.36], [0.02, 4.67, 28.17], [2.03, 5.79, 29.56], [0.01, 9.3, 7.21], [2.02, 8.14, 8.48], [2.01, 8.13, 11.27], [0.0, 9.3, 12.54], [2.01, 8.13, 15.67], [0.0, 9.3, 16.94], [0.0, 9.3, 19.73], [2.01, 8.13, 21.0], [0.0, 9.3, 24.13], [2.01, 8.14, 25.37], [2.04, 8.09, 28.18], [0.02, 9.27, 29.51], [2.02, 12.79, 7.21], [0.01, 11.63, 8.48], [0.0, 11.62, 11.27], [2.01, 12.78, 12.54], [0.0, 11.62, 15.67], [2.01, 12.78, 16.94], [2.01, 12.78, 19.73], [0.0, 11.62, 21.0], [2.01, 12.78, 24.13], [4.02, 11.62, 25.35], [0.02, 11.58, 28.17], [2.04, 12.72, 29.55], [0.01, 16.28, 7.21], [2.02, 15.11, 8.48], [2.01, 15.11, 11.27], [0.0, 16.27, 12.54], [2.01, 15.11, 15.67], [0.0, 16.27, 16.94], [0.0, 16.27, 19.73], [2.01, 15.11, 21.0], [0.0, 16.27, 24.13], [2.01, 15.1, 25.36], [2.04, 15.03, 28.16], [0.02, 16.26, 29.42], [2.02, 19.76, 7.21], [0.01, 18.6, 8.48], [0.0, 18.59, 11.27], [2.01, 19.76, 12.54], [0.0, 18.59, 15.67], [2.01, 19.76, 16.94], [2.01, 19.76, 19.73], [0.0, 18.59, 21.0], [2.01, 19.76, 24.13], [4.02, 18.6, 25.36], [0.02, 18.64, 28.19], [2.03, 19.81, 29.56], [0.01, 14.16, 43.19], [2.02, 16.26, 43.17], [2.02, 14.17, 43.05], [0.01, 14.16, 41.12], [2.02, 16.24, 41.14], [0.01, 16.26, 40.94], [2.02, 14.17, 38.89], [0.01, 14.16, 38.93], [2.02, 16.26, 38.92], [0.01, 16.26, 36.84], [0.01, 14.16, 36.78], [2.02, 16.25, 36.78], [2.02, 14.15, 34.71], [0.0, 14.16, 34.66], [2.02, 16.26, 34.68], [0.0, 16.25, 32.68], [2.0, 14.2, 32.71], [0.01, 9.98, 43.19], [2.02, 12.07, 43.17], [2.02, 9.99, 43.05], [0.01, 9.98, 41.12], [2.02, 12.06, 41.14], [0.01, 12.07, 40.94], [2.02, 9.98, 38.89], [0.01, 9.98, 38.93], [2.02, 12.08, 38.92], [0.01, 12.07, 36.84], [0.01, 9.98, 36.77], [2.02, 12.06, 36.77], [2.02, 9.99, 34.7], [0.01, 9.98, 34.65], [2.02, 12.07, 34.65], [0.04, 12.05, 32.5], [2.01, 10.01, 32.69], [0.01, 5.8, 43.19], [2.02, 7.89, 43.17], [2.02, 5.8, 43.05], [0.01, 5.8, 41.12], [2.02, 7.88, 41.14], [0.01, 7.89, 40.94], [2.02, 5.8, 38.89], [0.01, 5.8, 38.93], [2.02, 7.89, 38.92], [0.01, 7.89, 36.84], [0.01, 5.8, 36.78], [2.02, 7.88, 36.77], [2.02, 5.8, 34.73], [0.01, 5.8, 34.67], [2.02, 7.89, 34.66], [0.01, 7.87, 32.59], [2.02, 5.81, 32.74], [0.01, 1.61, 43.19], [2.02, 3.71, 43.17], [2.02, 1.62, 43.05], [0.01, 1.61, 41.12], [2.02, 3.69, 41.14], [0.01, 3.71, 40.94], [2.02, 1.62, 38.89], [0.01, 1.61, 38.93], [2.02, 3.71, 38.92], [0.01, 3.7, 36.84], [0.01, 1.61, 36.77], [2.02, 3.69, 36.77], [2.02, 1.61, 34.7], [0.01, 1.62, 34.65], [2.02, 3.7, 34.66], [0.01, 3.71, 32.59], [2.02, 1.62, 32.69], [0.01, 18.35, 43.19], [2.02, 20.44, 43.17], [2.02, 18.35, 43.05], [0.01, 18.35, 41.12], [2.02, 20.43, 41.14], [0.01, 20.44, 40.94], [2.02, 18.35, 38.89], [0.01, 18.35, 38.93], [2.02, 20.44, 38.92], [0.01, 20.44, 36.83], [0.01, 18.35, 36.78], [2.02, 20.43, 36.77], [2.02, 18.36, 34.71], [0.01, 18.36, 34.66], [2.02, 20.44, 34.65], [0.01, 20.46, 32.52], [2.02, 18.32, 32.71]], "relaxed_positions_A": [[0.01, 2.33, 7.21], [2.02, 1.17, 8.48], [2.01, 1.16, 11.27], [0.0, 2.32, 12.54], [2.01, 1.16, 15.67], [0.0, 2.32, 16.94], [0.0, 2.32, 19.73], [2.01, 1.16, 21.0], [0.0, 2.32, 24.13], [2.01, 1.16, 25.37], [2.03, 1.15, 28.16], [0.02, 2.33, 29.45], [2.02, 5.82, 7.21], [0.01, 4.66, 8.48], [0.0, 4.65, 11.27], [2.01, 5.81, 12.54], [0.0, 4.65, 15.67], [2.01, 5.81, 16.94], [2.01, 5.81, 19.73], [0.0, 4.65, 21.0], [2.01, 5.81, 24.13], [4.03, 4.65, 25.36], [0.02, 4.66, 28.14], [2.03, 5.77, 29.5], [0.01, 9.3, 7.21], [2.02, 8.14, 8.48], [2.01, 8.13, 11.27], [0.0, 9.3, 12.54], [2.01, 8.13, 15.67], [0.0, 9.3, 16.94], [0.0, 9.3, 19.73], [2.01, 8.13, 21.0], [0.0, 9.3, 24.13], [2.01, 8.14, 25.37], [2.03, 8.07, 28.16], [0.01, 9.25, 29.45], [2.02, 12.79, 7.21], [0.01, 11.63, 8.48], [0.0, 11.62, 11.27], [2.01, 12.78, 12.54], [0.0, 11.62, 15.67], [2.01, 12.78, 16.94], [2.01, 12.78, 19.73], [0.0, 11.62, 21.0], [2.01, 12.78, 24.13], [4.03, 11.62, 25.37], [0.02, 11.59, 28.16], [2.03, 12.69, 29.54], [0.01, 16.28, 7.21], [2.02, 15.11, 8.48], [2.01, 15.11, 11.27], [0.0, 16.27, 12.54], [2.01, 15.11, 15.67], [0.0, 16.27, 16.94], [0.0, 16.27, 19.73], [2.01, 15.11, 21.0], [0.0, 16.27, 24.13], [2.01, 15.11, 25.37], [2.04, 14.99, 28.16], [0.03, 16.26, 29.36], [2.02, 19.76, 7.21], [0.01, 18.6, 8.48], [0.0, 18.59, 11.27], [2.01, 19.76, 12.54], [0.0, 18.59, 15.67], [2.01, 19.76, 16.94], [2.01, 19.76, 19.73], [0.0, 18.59, 21.0], [2.01, 19.76, 24.13], [4.02, 18.59, 25.38], [0.03, 18.65, 28.18], [2.04, 19.81, 29.55], [0.01, 14.16, 43.21], [2.02, 16.26, 43.19], [2.02, 14.17, 43.07], [0.01, 14.16, 41.14], [2.02, 16.24, 41.16], [0.01, 16.26, 40.95], [2.02, 14.17, 38.91], [0.01, 14.16, 38.95], [2.02, 16.26, 38.94], [0.01, 16.26, 36.85], [0.0, 14.16, 36.8], [2.02, 16.26, 36.8], [2.02, 14.16, 34.72], [0.01, 14.16, 34.68], [2.02, 16.25, 34.69], [0.01, 16.25, 32.69], [2.02, 14.18, 32.71], [0.01, 9.98, 43.21], [2.02, 12.07, 43.19], [2.02, 9.99, 43.07], [0.01, 9.98, 41.14], [2.02, 12.06, 41.16], [0.01, 12.07, 40.95], [2.02, 9.98, 38.91], [0.01, 9.98, 38.95], [2.02, 12.07, 38.94], [0.01, 12.07, 36.86], [0.01, 9.98, 36.8], [2.02, 12.07, 36.8], [2.02, 9.98, 34.72], [0.01, 9.97, 34.68], [2.02, 12.07, 34.67], [0.01, 12.06, 32.59], [2.02, 9.98, 32.7], [0.01, 5.8, 43.21], [2.02, 7.89, 43.19], [2.02, 5.8, 43.07], [0.01, 5.8, 41.14], [2.02, 7.88, 41.16], [0.01, 7.89, 40.95], [2.02, 5.8, 38.91], [0.01, 5.8, 38.95], [2.02, 7.89, 38.94], [0.01, 7.89, 36.86], [0.01, 5.8, 36.81], [2.02, 7.89, 36.8], [2.02, 5.8, 34.74], [0.01, 5.79, 34.69], [2.02, 7.89, 34.68], [0.01, 7.88, 32.64], [2.02, 5.8, 32.73], [0.01, 1.61, 43.21], [2.02, 3.71, 43.19], [2.02, 1.62, 43.07], [0.01, 1.61, 41.14], [2.02, 3.69, 41.16], [0.01, 3.71, 40.95], [2.02, 1.61, 38.91], [0.01, 1.61, 38.95], [2.02, 3.71, 38.94], [0.01, 3.7, 36.86], [0.01, 1.61, 36.8], [2.02, 3.71, 36.8], [2.02, 1.61, 34.72], [0.01, 1.61, 34.68], [2.02, 3.7, 34.68], [0.01, 3.71, 32.64], [2.02, 1.61, 32.7], [0.01, 18.35, 43.21], [2.02, 20.44, 43.19], [2.02, 18.35, 43.07], [0.01, 18.35, 41.14], [2.02, 20.43, 41.16], [0.01, 20.44, 40.95], [2.02, 18.35, 38.91], [0.01, 18.35, 38.95], [2.02, 20.44, 38.94], [0.01, 20.44, 36.86], [0.01, 18.35, 36.8], [2.02, 20.44, 36.8], [2.02, 18.36, 34.72], [0.01, 18.35, 34.68], [2.02, 20.44, 34.67], [0.01, 20.45, 32.58], [2.02, 18.34, 32.71]], "largest_force_eV_per_A": 0.055}, "notes_on_the_results": {"warnings": ["The Fermi level has reached r²SCAN's own conduction band, whose carriers hold it back, so the barriers are less sure. The edges are read just behind the relaxed atoms.", "A negative barrier's size isn't reliable, since the edges were corrected after the charge had settled, and the k-mesh misses the band's extremum. It means that there is little or no barrier, and that the other is about the gap."]}, "run_times": ["structure search with the learned potential PET-MAD and D3 (157 atoms): 172 s on 16 vCPUs (AMD EPYC).", "r²SCAN+rVV10 potentials and edges of a bulk crystal in our DFT code (8 atoms): 8 s on 16 vCPUs (Intel Xeon).", "HSE06 band edges of a bulk crystal in our DFT code (8 atoms): 14 s on 16 vCPUs (Intel Xeon).", "r²SCAN+rVV10 relaxation of a slab in our DFT code, 5 runs (72 to 157 atoms): 55 to 1,376 s each on 16 vCPUs (AMD EPYC, Intel Xeon).", "r²SCAN+rVV10 single point of a slab in our DFT code, 2 runs (157 atoms): 200 to 317 s each on 60 vCPUs (Intel Xeon).", "r²SCAN+rVV10 single point of a slab in our DFT code, 3 runs (72 to 85 atoms): 67 to 117 s each on 16 vCPUs (AMD EPYC, Intel Xeon)."]}